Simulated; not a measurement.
{"material": "Pnma GeS(001) on F-43m CdTe(110)", "family": "junctions of semiconductors and insulators", "design": {"substrate": "CdTe", "film": "GeS", "fit": 1}, "method": "One abrupt interface between two stoichiometric slabs in vacuum, at 0 K, with the film strained to the substrate. Indices are on the axes of each space group's standard setting. Each crystal was relaxed beforehand in r²SCAN+rVV10 in VASP. The learned potential PET-MAD ranked its faces and endings, and with D3 chose the arrangement, and but for magnetic metals and some other magnets set the film's thinning and inner displacements and each slab's far face, which DFT holds as they are. r²SCAN+rVV10 in our DFT code (PAW, 480 eV, dipole correction) relaxed up to 6 Å on each side of the interface, and the same atoms of each slab alone, for up to three pairs of endings. The values are those of the pair with the highest work of separation less the cost of its two cuts, which is the potential's less what the bare slabs gain in DFT. Band edges are those of the unstrained bulk crystals in HSE06, plus any spin–orbit shift from r²SCAN in VASP, lined up by the atoms' potentials in each slab's middle, and followed to the interface along any field there.", "check_against_measurements": {"summary": "The valence offsets were compared with published measurements on 103 pairs, whatever face was measured, and the conduction offsets on 40, many of them derived from measured gaps. They were 0.91 and 0.93 eV off (root mean square). Half of the valence offsets were within 0.38 eV, but 19 missed by over 1 eV, and the worst by 3.9 eV. Sorted afterwards, those with a face that is said to be made neutral by a partly filled plane, or with a warning of a field, did no better than predicting no change, and those with a gap of over 6 eV were about 1.2 eV off. The work and the dipole are unchecked. About a fifth of the library was added after this comparison: most of its magnets, ordered alloys and semimetals, every crystal of over 24 atoms, and those with Pr, Nd or a noble gas.", "properties": {"valence offset": {"bar": "missed, with a mean error in a change of 0.92 eV, against a bar of 0.35 and 1.76 for predicting no change", "least_change_taken_as_resolved": "0.95 eV"}, "conduction offset": {"bar": "missed, with a mean error in a change of 0.70 eV, against a bar of 0.35 and 1.42 for predicting no change", "least_change_taken_as_resolved": "0.95 eV"}}}, "known_limit": "Our DFT code often warns that a k-mesh, which is shifted off Γ, lacks the crystal's symmetry. For 107 bulk crystals with that warning, the HSE06 gaps were within 0.1 eV of VASP's. Its effect on the slabs is untested.", "warnings": ["Nothing tests how far the two crystals would react in time, or whether this interface could be grown. Other faces, endings or oxygen contents can give very different values."], "substrate": {"formula": "CdTe", "space_group": "F-43m", "lattice_lengths_A": [6.527, 6.527, 6.527], "face": "(110)", "cells_in_the_ending": 1, "outer_planes_before_relaxing": "CdTe, CdTe at 2.3 Å", "on_the_relaxed_bare_face": "each element's outermost atom lies at a depth of 0.0 Å for Te and 0.8 Å for Cd", "hse06_gap_eV": 1.29, "r2scan_rvv10_gap_without_spin_orbit_coupling_eV": 1.17, "spin_orbit_coupling_included": true, "bare_ionisation_energy_eV": 5.45, "bare_electron_affinity_eV": 4.16}, "film": {"formula": "GeS", "space_group": "Pnma", "lattice_lengths_A": [10.519, 3.602, 4.409], "face": "(001)", "cells_in_the_ending": 1, "outer_planes_before_relaxing": "Ge, S₂ at 1.6 Å, Ge at 2.2 Å", "on_the_relaxed_bare_face": "each element's outermost atom lies at a depth of 0.0 Å for Ge and 1.2 Å for S", "note": "The lattice lengths are the unstrained crystal's, and the bare levels the strained film's.", "hse06_gap_eV": 1.69, "r2scan_rvv10_gap_without_spin_orbit_coupling_eV": 1.3, "spin_orbit_coupling_included": true, "bare_ionisation_energy_eV": 5.09, "bare_electron_affinity_eV": 3.4}, "fit": "3 cells of GeS(001) on 4 of CdTe(110), with [010] along [1-1-1], in 120.5 Å² and 200 atoms; the film is strained by +4.6% and +1.3% in the plane and −4.5% along its normal", "values": {"valence_offset_eV": 0.37, "conduction_offset_eV": 0.76, "work_of_separation_J_per_m2": 0.2, "shortest_distance_across_A": 2.75, "interface_dipole_eV": 0.0, "alignment": "staggered (type II), with the lower conduction edge in CdTe and the higher valence edge in GeS"}, "standard_errors": {}, "definitions": {"valence_offset_eV": "The film's valence edge less the substrate's.", "conduction_offset_eV": "The film's conduction edge less the substrate's.", "work_of_separation_J_per_m2": "The energy to part the interface into two relaxed slabs, with the film still strained.", "shortest_distance_across_A": "The shortest distance between an atom of the substrate and one of the film.", "interface_dipole_eV": "How far joining raises the film's levels against the substrate's, from where a common vacuum level puts them."}, "search": ["the learned potential PET-MAD, with D3's dispersion, relaxed 32 placings, and has a work of separation of 0.21 J/m² for this one", "CdTe ends, before relaxing and in one cell of its face, in CdTe, CdTe at 2.3 Å", "GeS ends, before relaxing and in one cell of its face, in Ge, S₂ at 1.6 Å, Ge at 2.2 Å"], "other_endings": [], "bonding": "shortest distance across 2.75 Å (Ge–Cd, the film's atom first); contacts within 1.17 times their covalent radii and 0.7 Å of both atoms' shortest: Ge–Cd 0.8 per nm² at 2.75 Å, Ge–Te 0.8 per nm² at 2.89 Å", "structure": {"cell_A": [[9.23, 6.527, 0.0], [-9.23, 6.527, 0.0], [0.0, 0.0, 60.48]], "symbols": "Cd Te Cd Te Cd Te Cd Te Cd Te Cd Te Cd Te Cd Te Cd Te Cd Te Cd Te Cd Te Cd Te Cd Te Cd Te Cd Te Cd Te Cd Te Cd Te Cd Te Cd Te Cd Te Cd Te Cd Te Cd Te Cd Te Cd Te Cd Te Cd Te Cd Te Cd Te Cd Te Cd Te Cd Te Cd Te Cd Te Cd Te Cd Te Cd Te Cd Te Ge S S Ge Ge S S Ge Ge S S Ge Ge S S Ge Ge S S Ge Ge S S Ge Ge S S Ge Ge S S Ge Ge S S Ge Ge S S Ge Ge S S Ge Ge S S Ge Ge S S Ge Ge S S Ge Ge S S Ge Ge S S Ge Ge S S Ge Ge S S Ge Ge S S Ge Ge S S Ge Ge S S Ge Ge S S Ge Ge S S Ge Ge S S Ge Ge S S Ge Ge S S Ge Ge S S Ge Ge S S Ge Ge S S Ge Ge S S Ge", "substrate_atoms": 80, "positions_from_the_learned_potential_A": [[-2.31, 10.26, 8.71], [4.61, 5.04, 7.9], [-4.62, 6.46, 10.32], [-2.31, 8.11, 10.45], [-2.31, 9.79, 12.71], [4.62, 4.9, 12.71], [4.62, 6.53, 15.02], [-2.31, 8.16, 15.02], [-2.31, 9.79, 17.32], [4.62, 4.9, 17.32], [-4.62, 6.53, 19.63], [-2.31, 8.16, 19.63], [-2.31, 9.79, 21.94], [4.62, 4.9, 21.94], [-4.62, 6.53, 24.25], [-2.31, 8.16, 24.25], [-2.27, 9.83, 26.48], [4.55, 4.75, 26.4], [-4.51, 6.87, 28.55], [-2.41, 8.64, 28.96], [2.3, 3.73, 8.71], [-0.0, 5.04, 7.9], [-0.0, 12.99, 10.32], [-6.93, 8.11, 10.45], [2.31, 3.26, 12.71], [0.0, 4.9, 12.71], [0.0, 6.53, 15.02], [2.31, 1.63, 15.02], [2.31, 3.26, 17.32], [0.0, 4.9, 17.32], [0.0, 0.0, 19.63], [2.31, 1.63, 19.63], [2.31, 3.26, 21.94], [0.0, 4.9, 21.94], [0.0, 0.0, 24.25], [2.31, 1.63, 24.25], [2.24, 3.1, 26.73], [-0.03, 4.87, 26.59], [0.06, 0.46, 28.39], [2.37, 1.73, 29.2], [2.3, 10.26, 8.71], [-0.0, 11.57, 7.9], [-0.0, 6.46, 10.32], [2.3, 8.11, 10.45], [2.31, 9.79, 12.71], [0.0, 11.42, 12.71], [0.0, 13.05, 15.02], [2.31, 8.16, 15.02], [2.31, 9.79, 17.32], [0.0, 11.42, 17.32], [0.0, 6.53, 19.63], [2.31, 8.16, 19.63], [2.31, 9.79, 21.94], [0.0, 11.42, 21.94], [0.0, 6.53, 24.25], [2.31, 8.16, 24.25], [2.38, 9.81, 26.56], [0.06, 11.43, 26.55], [-0.3, 6.89, 28.5], [2.38, 7.92, 28.65], [-2.31, 3.73, 8.71], [-4.62, 5.04, 7.9], [4.61, 6.46, 10.32], [6.92, 8.11, 10.45], [-2.31, 3.26, 12.71], [-4.62, 4.9, 12.71], [-4.62, 6.53, 15.02], [6.92, 8.16, 15.02], [-2.31, 3.26, 17.32], [-4.62, 4.9, 17.32], [4.62, 6.53, 19.63], [6.92, 8.16, 19.63], [-2.31, 3.26, 21.94], [-4.62, 4.9, 21.94], [4.62, 6.53, 24.25], [-2.31, 1.63, 24.25], [-2.28, 3.16, 26.65], [-4.54, 4.9, 26.58], [4.89, 6.79, 28.18], [-2.27, 1.75, 29.11], [3.09, 3.11, 52.58], [4.05, 5.02, 51.34], [-1.89, 10.14, 51.34], [2.65, 6.99, 50.9], [-0.5, 11.43, 49.76], [1.25, 5.71, 49.35], [0.86, 9.51, 49.25], [2.62, 3.77, 48.66], [-0.51, 8.19, 47.68], [3.96, 5.15, 47.11], [-1.86, 10.1, 47.04], [2.6, 7.08, 46.52], [-0.48, 11.43, 45.47], [1.22, 5.76, 44.95], [0.88, 9.49, 44.92], [2.58, 3.81, 44.42], [-0.49, 8.16, 43.36], [3.96, 5.13, 42.85], [-1.86, 10.1, 42.82], [2.6, 7.08, 42.31], [-0.48, 11.43, 41.26], [1.22, 5.76, 40.74], [0.88, 9.49, 40.71], [2.58, 3.81, 40.2], [-0.49, 8.16, 39.15], [3.96, 5.13, 38.64], [-1.86, 10.1, 38.61], [2.6, 7.08, 38.09], [-0.48, 11.43, 37.05], [1.22, 5.75, 36.53], [0.88, 9.5, 36.5], [2.57, 3.83, 35.89], [-0.46, 8.12, 34.97], [3.95, 5.16, 34.32], [-1.79, 10.09, 34.21], [2.59, 7.1, 33.81], [-0.46, 11.31, 32.61], [1.23, 5.67, 32.36], [0.89, 9.24, 32.03], [-0.04, 7.24, 31.21], [0.01, 0.93, 52.58], [0.97, 2.84, 51.34], [-4.97, 7.97, 51.34], [-0.43, 4.82, 50.9], [-3.57, 9.26, 49.76], [-1.82, 3.53, 49.35], [-2.21, 7.34, 49.25], [-0.45, 1.59, 48.66], [-3.58, 6.01, 47.68], [0.88, 2.98, 47.11], [-4.93, 7.93, 47.04], [-0.48, 4.9, 46.52], [-3.56, 9.25, 45.47], [-1.86, 3.58, 44.95], [-2.19, 7.31, 44.92], [-0.49, 1.63, 44.42], [-3.57, 5.99, 43.36], [0.89, 2.95, 42.85], [-4.93, 7.93, 42.82], [-0.48, 4.9, 42.31], [-3.56, 9.25, 41.26], [-1.86, 3.58, 40.74], [-2.19, 7.31, 40.71], [-0.49, 1.63, 40.2], [-3.57, 5.99, 39.15], [0.89, 2.95, 38.64], [-4.93, 7.93, 38.61], [-0.48, 4.9, 38.09], [-3.56, 9.25, 37.05], [-1.86, 3.56, 36.52], [-2.17, 7.36, 36.51], [-0.53, 1.62, 35.87], [-3.62, 5.99, 34.83], [0.84, 2.93, 34.33], [-4.87, 8.04, 34.34], [-0.54, 4.86, 33.91], [-3.48, 9.2, 32.69], [-1.93, 3.68, 32.22], [-2.11, 7.16, 32.42], [-3.22, 5.41, 31.16], [6.16, 5.29, 52.58], [7.13, 7.19, 51.34], [-8.04, 5.79, 51.34], [-3.5, 2.64, 50.9], [-6.65, 7.08, 49.76], [4.33, 7.88, 49.35], [-5.29, 5.16, 49.25], [5.7, 5.95, 48.66], [2.57, 10.36, 47.68], [7.04, 7.33, 47.11], [-8.01, 5.75, 47.04], [-3.56, 2.72, 46.52], [-6.63, 7.08, 45.47], [4.3, 7.93, 44.95], [-5.27, 5.13, 44.92], [5.66, 5.98, 44.42], [2.59, 10.34, 43.36], [7.04, 7.3, 42.85], [-8.01, 5.75, 42.82], [-3.56, 2.72, 42.31], [-6.63, 7.08, 41.26], [4.3, 7.93, 40.74], [-5.27, 5.13, 40.71], [5.66, 5.98, 40.2], [2.59, 10.34, 39.15], [7.04, 7.3, 38.64], [-8.01, 5.75, 38.61], [-3.56, 2.72, 38.09], [-6.63, 7.08, 37.05], [4.31, 7.92, 36.53], [-5.32, 5.14, 36.41], [5.66, 6.0, 35.86], [2.58, 10.29, 34.89], [7.02, 7.31, 34.25], [1.2, 12.18, 34.16], [-3.62, 2.69, 33.75], [-6.52, 7.08, 32.73], [4.22, 7.9, 32.14], [-5.09, 5.18, 32.56], [3.03, 9.57, 30.88]], "relaxed_positions_A": [[-2.31, 10.26, 8.71], [4.61, 5.04, 7.9], [-4.62, 6.46, 10.32], [-2.31, 8.11, 10.45], [-2.31, 9.79, 12.71], [4.62, 4.9, 12.71], [4.62, 6.53, 15.02], [-2.31, 8.16, 15.02], [-2.31, 9.79, 17.32], [4.62, 4.9, 17.32], [-4.62, 6.53, 19.63], [-2.31, 8.16, 19.63], [-2.31, 9.79, 21.94], [4.62, 4.9, 21.94], [-4.62, 6.53, 24.25], [-2.31, 8.16, 24.25], [-2.27, 9.84, 26.47], [4.55, 4.76, 26.4], [-4.49, 6.83, 28.62], [-2.42, 8.66, 28.95], [2.3, 3.73, 8.71], [-0.0, 5.04, 7.9], [-0.0, 12.99, 10.32], [-6.93, 8.11, 10.45], [2.31, 3.26, 12.71], [0.0, 4.9, 12.71], [0.0, 6.53, 15.02], [2.31, 1.63, 15.02], [2.31, 3.26, 17.32], [0.0, 4.9, 17.32], [0.0, 0.0, 19.63], [2.31, 1.63, 19.63], [2.31, 3.26, 21.94], [0.0, 4.9, 21.94], [0.0, 0.0, 24.25], [2.31, 1.63, 24.25], [2.24, 3.1, 26.73], [-0.02, 4.87, 26.59], [0.06, 0.45, 28.39], [2.37, 1.72, 29.19], [2.3, 10.26, 8.71], [-0.0, 11.57, 7.9], [-0.0, 6.46, 10.32], [2.3, 8.11, 10.45], [2.31, 9.79, 12.71], [0.0, 11.42, 12.71], [0.0, 13.05, 15.02], [2.31, 8.16, 15.02], [2.31, 9.79, 17.32], [0.0, 11.42, 17.32], [0.0, 6.53, 19.63], [2.31, 8.16, 19.63], [2.31, 9.79, 21.94], [0.0, 11.42, 21.94], [0.0, 6.53, 24.25], [2.31, 8.16, 24.25], [2.39, 9.8, 26.57], [0.07, 11.43, 26.54], [-0.32, 6.89, 28.51], [2.36, 7.92, 28.64], [-2.31, 3.73, 8.71], [-4.62, 5.04, 7.9], [4.61, 6.46, 10.32], [6.92, 8.11, 10.45], [-2.31, 3.26, 12.71], [-4.62, 4.9, 12.71], [-4.62, 6.53, 15.02], [6.92, 8.16, 15.02], [-2.31, 3.26, 17.32], [-4.62, 4.9, 17.32], [4.62, 6.53, 19.63], [6.92, 8.16, 19.63], [-2.31, 3.26, 21.94], [-4.62, 4.9, 21.94], [4.62, 6.53, 24.25], [-2.31, 1.63, 24.25], [-2.28, 3.16, 26.66], [-4.54, 4.91, 26.58], [4.87, 6.79, 28.21], [-2.28, 1.75, 29.1], [3.09, 3.11, 52.54], [4.05, 5.02, 51.3], [-1.89, 10.14, 51.3], [2.65, 6.99, 50.86], [-0.5, 11.43, 49.72], [1.25, 5.71, 49.31], [0.86, 9.51, 49.21], [2.62, 3.77, 48.62], [-0.51, 8.19, 47.64], [3.96, 5.15, 47.07], [-1.86, 10.1, 47.0], [2.6, 7.07, 46.48], [-0.48, 11.43, 45.43], [1.22, 5.76, 44.91], [0.88, 9.48, 44.88], [2.58, 3.81, 44.38], [-0.49, 8.16, 43.32], [3.96, 5.13, 42.81], [-1.86, 10.1, 42.78], [2.6, 7.07, 42.27], [-0.48, 11.43, 41.22], [1.22, 5.76, 40.7], [0.88, 9.48, 40.67], [2.58, 3.81, 40.16], [-0.49, 8.16, 39.11], [3.96, 5.13, 38.6], [-1.86, 10.1, 38.57], [2.6, 7.07, 38.05], [-0.48, 11.43, 37.01], [1.22, 5.76, 36.48], [0.89, 9.5, 36.46], [2.57, 3.83, 35.87], [-0.46, 8.12, 34.94], [3.96, 5.16, 34.3], [-1.8, 10.1, 34.21], [2.61, 7.09, 33.82], [-0.44, 11.29, 32.6], [1.23, 5.67, 32.37], [0.9, 9.21, 32.07], [-0.05, 7.21, 31.23], [0.01, 0.93, 52.54], [0.97, 2.84, 51.3], [-4.97, 7.96, 51.3], [-0.43, 4.82, 50.86], [-3.57, 9.26, 49.72], [-1.83, 3.53, 49.31], [-2.21, 7.33, 49.21], [-0.45, 1.59, 48.62], [-3.58, 6.01, 47.64], [0.88, 2.97, 47.07], [-4.94, 7.93, 47.0], [-0.48, 4.9, 46.48], [-3.56, 9.25, 45.43], [-1.86, 3.58, 44.91], [-2.19, 7.31, 44.88], [-0.49, 1.63, 44.38], [-3.57, 5.98, 43.32], [0.88, 2.95, 42.81], [-4.94, 7.93, 42.78], [-0.48, 4.9, 42.27], [-3.56, 9.25, 41.22], [-1.86, 3.58, 40.7], [-2.19, 7.31, 40.67], [-0.49, 1.63, 40.16], [-3.57, 5.98, 39.11], [0.88, 2.95, 38.6], [-4.94, 7.93, 38.57], [-0.48, 4.9, 38.05], [-3.56, 9.25, 37.01], [-1.86, 3.57, 36.49], [-2.18, 7.35, 36.45], [-0.54, 1.63, 35.86], [-3.61, 5.97, 34.84], [0.84, 2.94, 34.31], [-4.89, 8.02, 34.34], [-0.53, 4.86, 33.92], [-3.49, 9.18, 32.7], [-1.93, 3.69, 32.21], [-2.12, 7.14, 32.45], [-3.23, 5.41, 31.18], [6.16, 5.28, 52.54], [7.13, 7.19, 51.3], [-8.04, 5.79, 51.3], [-3.5, 2.64, 50.86], [-6.65, 7.08, 49.72], [4.33, 7.88, 49.31], [-5.29, 5.16, 49.21], [5.7, 5.94, 48.62], [2.57, 10.36, 47.64], [7.03, 7.32, 47.07], [-8.01, 5.75, 47.0], [-3.56, 2.72, 46.48], [-6.63, 7.08, 45.43], [4.29, 7.93, 44.91], [-5.27, 5.13, 44.88], [5.66, 5.98, 44.38], [2.59, 10.34, 43.32], [7.04, 7.3, 42.81], [-8.01, 5.75, 42.78], [-3.56, 2.72, 42.27], [-6.63, 7.08, 41.22], [4.29, 7.93, 40.7], [-5.27, 5.13, 40.67], [5.66, 5.98, 40.16], [2.59, 10.34, 39.11], [7.04, 7.3, 38.6], [-8.01, 5.75, 38.57], [-3.56, 2.72, 38.05], [-6.63, 7.08, 37.01], [4.3, 7.93, 36.49], [-5.32, 5.14, 36.41], [5.66, 6.02, 35.84], [2.59, 10.3, 34.88], [7.01, 7.34, 34.23], [1.19, 12.19, 34.17], [-3.63, 2.7, 33.74], [-6.53, 7.05, 32.73], [4.23, 7.92, 32.11], [-5.1, 5.15, 32.56], [3.02, 9.59, 30.9]], "largest_force_eV_per_A": 0.048}, "run_times": ["structure search with the learned potential PET-MAD and D3 (200 atoms): 536 s on 16 vCPUs (AMD EPYC).", "r²SCAN+rVV10 potentials and edges of a bulk crystal in our DFT code, 2 runs (2 to 8 atoms): 4 to 6 s each on 16 vCPUs (AMD EPYC, Intel Xeon).", "HSE06 band edges of a bulk crystal in our DFT code, 2 runs (2 to 8 atoms): 6 to 9 s each on 16 vCPUs (AMD EPYC).", "r²SCAN+rVV10 relaxation of a slab in our DFT code, 3 runs (80 to 200 atoms): 57 to 678 s each on 16 vCPUs (Intel Xeon).", "r²SCAN+rVV10 single point of a slab in our DFT code, 3 runs (80 to 200 atoms): 39 to 590 s each on 16 vCPUs (AMD EPYC, Intel Xeon)."]}